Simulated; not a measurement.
{"what": "One Cl atom of 25 eV hits bare monoclinic HfO₂(-111), along the normal, as an ion from a plasma would", "aimed_at": "a point 0.1 Å from the highest Hf atom", "series": "Other records change one of the energy, the projectile, the angle, the aim and the surface.", "method": "Born–Oppenheimer dynamics on r²SCAN forces from plane-wave PAW DFT in VASP, at a cutoff of 400 eV, with the PAW files O_GW_new, Hf_sv_GW and Cl_h, the Γ point, Gaussian smearing of 0.08 eV and no dipole correction. Our script moved the atoms by velocity Verlet, with a varying time step. The slab was relaxed in r²SCAN, to forces of 0.03 eV/Å, and starts at rest, with no thermal or zero-point motion. The Cl arrives as a neutral atom with 25 eV far from the surface, and stands for an ion that has been neutralised on its way in. It starts spin-polarised, and the total spin is free to change. The atoms at the slab's back are on weak springs, with friction and a mass of at least 16 daltons, so that they take up the shock as a deep solid would. Atoms over 4.6 Å to the side of the first contact have a weaker friction, which takes up what would have spread sideways, unless the projectile has touched them or they're off their sites. Spin-polarised states are tried as atoms come loose. They're also tried every 70 steps while a bond is broken. From 163 fs on, up to 32 more trials come every four steps while a recoil of B, C, N, O, S, Se, Mo or W that has been torn from its bonds has no moment, or has come back with a high spin (when a lower one is tried), and up to 20 of them every ten steps while a bond is broken and there's no spin. A torn recoil counts as loose. If a trial's state is lower, and the atom or group that gains the moment is loose, that gets the difference back as motion, having been pulled back by too high a state. Otherwise the difference is lost. Whatever comes clear of the slab is taken out of the cell, and its energy is corrected for the rest of its way by calculating it and the slab apart. The run ends 60 fs after the last atom had 1 eV or was on its way out, or at a limit of time or steps. It goes on for up to 510 fs after the hardest collision while a halogen, or a projectile heavier than He, is driven in and most of the energy is potential, since it may then rebound. This one first stopped at 163 fs, and was continued in case a displaced atom had been slow only at its turning point. If a bond has changed, an atom other than H is over 2 Å from its place, or the slab has gained or lost an atom, it's then relaxed with its back held, which is a sudden quench.", "surface": "The slab was cut from the bulk crystal, with 3 trilayers, of which the lowest is held. Its back is bare and relaxed. For this impact it was thickened by 3.2 Å of its crystal. The cell is Hf₄₈O₉₆, over 131 Å², and 12.0 Å thick. Here only 27 atoms count as its back, and the rest are free.", "known_errors": "This is one trajectory, and no yield or mean. The first collision changes smoothly with the aim and the energy, but what leaves and what damage stays can change wholly with a shift of a few tenths of an Å, as a real surface's vibrations would bring. The surface is undamaged, where one under a plasma is soon disordered. The electrons stay in their ground state, so an ion's neutralisation energy and any heating of the electrons are left out. Along the part of its path that lies no more than 1 Å outside the slab, Lindhard and Scharff's formula puts the projectile's loss to them at 0.4 eV (2% of its energy), which is only a rough guide for so slow an atom, and ignores the slab's gap, which should lessen it. The usual cells' sizes and frictions were tested with the learned potential NEP89 and a ZBL repulsion, on 780 impacts of Ar at 25 to 75 eV on 13 surfaces, against cells of about 800 to 1,500 atoms, which for the amorphous ones were wider but no deeper. The projectile's fate was the same in 97%, and the energy that it kept differed by a mean 0.4% of the impact's. Where either cell lost an atom off its top, both lost as many in about 70%. The counts of broken bonds differed by 28% of their mean. This sort of impact hasn't been checked against measurements.", "doubts": ["Some of these results are doubtful; see the notes after them."], "depths": "Depths count down from the host's top, which is the highest atom of its own elements in the slab at rest, outside any loose molecule, and are negative above that. Bonds are judged by distance.", "first_atoms_near_the_line_of_flight_in_r²SCAN": [{"atom": "O", "depth_Å": 0.0, "off_the_line_by_Å": 1.69, "bonded_to": "2 Hf", "its_shortest_bond_Å": 1.97, "Bader_charge_e": -1.19}, {"atom": "Hf", "depth_Å": 0.9, "off_the_line_by_Å": 0.1, "bonded_to": "6 O", "its_shortest_bond_Å": 1.97, "Bader_charge_e": 2.62}, {"atom": "O", "depth_Å": 2.5, "off_the_line_by_Å": 1.15, "bonded_to": "3 Hf", "its_shortest_bond_Å": 2.0, "Bader_charge_e": -1.28}, {"atom": "O", "depth_Å": 2.18, "off_the_line_by_Å": 1.94, "bonded_to": "4 Hf", "its_shortest_bond_Å": 2.11, "Bader_charge_e": -1.36}], "outcome_in_r²SCAN": "The Cl is reflected, and keeps 10.21 eV (40.8% of its energy). Nothing else leaves within 539 fs. No bond is left broken or new.", "the_trajectory_in_r²SCAN": {"fs": 539, "steps": 229, "the_projectile's_greatest_depth_Å": -0.56, "its_closest_approaches_Å": {"Hf": 1.51, "O": 1.86}, "what_came_clear": [{"what": "Cl", "through": "the top", "clear_after_fs": 65, "kinetic_energy_far_away_eV": 10.21, "degrees_from_the_normal": 9, "turned_by_degrees": 171, "cost_of_the_rest_of_its_way_when_taken_out_eV": 0.33}], "greatest_kinetic_energy_of_one_of_the_slab's_atoms_eV": {"O": {"in_the_trajectory": 1.9, "from_a_head-on_collision_of_two_free_atoms": 21.43}, "Hf": {"in_the_trajectory": 11.72, "from_a_head-on_collision_of_two_free_atoms": 13.82}}, "where_the_energy_is_at_the_end_eV": {"the_motion_of_all_that_left": 10.21, "the_motion_of_all_that_stayed": 4.26, "potential_energy": 4.72, "taken_up_by_friction": 6.51, "lost_by_the_total's_error": -0.7}, "some_steps": {"columns": ["fs", "the projectile's depth, Å", "its kinetic energy, eV", "its nearest atom, Å", "the slab's kinetic energy, eV", "the potential energy, eV"], "rows": [[0.8, -3.51, 25.1, "O 3.90", 0.0, -0.1], [6.2, -2.88, 25.23, "O 3.34", 0.0, -0.23], [11.5, -2.25, 25.56, "O 2.81", 0.01, -0.58], [16.8, -1.62, 25.81, "O 2.33", 0.04, -0.88], [22.3, -0.99, 21.11, "Hf 1.89", 0.18, 3.62], [28.5, -0.56, 0.27, "Hf 1.51", 4.23, 20.63], [33.9, -0.76, 8.69, "Hf 1.87", 11.85, 4.37], [42.1, -1.39, 11.65, "O 2.38", 11.64, 1.74], [50.1, -2.02, 11.03, "O 2.76", 10.15, 3.86], [58.3, -2.64, 10.7, "O 3.19", 9.21, 5.12], [98.8, null, null, null, 4.95, 9.83], [515.3, null, null, null, 4.8, 4.56]]}}, "the_hardest_collision": {"about": "The step with the greatest force on the projectile, before anything had left. Its potential energy counts from the slab at rest and the projectile far away, and is a single point in each method on r²SCAN's structures.", "fs": 28.5, "depth_Å": -0.56, "nearest_atom": "Hf", "distance_Å": 1.51, "r²SCAN_force_eV_per_Å": 83.0, "the_projectile's_kinetic_energy_eV": 0.27, "potential_energy_eV": {"r²SCAN": 20.63, "r²SCAN+rVV10": 20.46, "PBEsol": 19.74, "RPBE": 21.34}, "the_methods'_spread": "1.60 eV, which is 6% of the impact's energy"}, "tests": [{"test": "The whole impact again in r²SCAN, with time steps half as long", "note": "This one first stopped at 161 fs, and was continued in case a displaced atom had been slow only at its turning point.", "outcome": "The Cl is reflected, and keeps 10.14 eV (40.6% of its energy). Nothing else leaves within 539 fs. No bond is left broken or new.", "the_projectile's_greatest_depth_Å": -0.56, "the_fastest_recoil_eV": 11.7}], "starting_structure": {"about": "36 atoms at and beneath the first contact, relaxed in r²SCAN. All places are in Cartesian Å, with x and y from the aim, and z from the host's top. The line of flight crosses x = y = 0 at z = -0.90.", "cell": [[11.87, 0.0, 0.0], [-4.945, 11.033, 0.0], [0.0, 0.0, 26.0]], "r²SCAN_gap_on_these_k-points_eV": 4.42, "atoms": ["O 1.43 -0.90 0.00", "O -4.18 2.77 0.00", "O -1.24 1.86 -0.44", "O 4.37 -1.82 -0.44", "O -1.31 -1.90 -0.56", "O 4.96 1.78 -0.56", "O -0.65 5.46 -0.56", "Hf -0.09 -0.03 -0.90", "O 1.19 1.65 -0.96", "O 1.32 -3.39 -1.17", "O -4.29 0.29 -1.17", "O 1.98 3.97 -1.17", "Hf -0.04 3.39 -1.18", "Hf -0.70 -3.96 -1.18", "Hf 2.52 -1.72 -1.43", "Hf -3.09 1.96 -1.43", "Hf -3.16 -1.50 -1.48", "Hf 3.10 2.18 -1.48", "O 3.52 0.17 -1.97", "O -2.08 3.85 -1.97", "O -2.74 -3.51 -1.97", "O -1.94 0.07 -2.18", "O 3.67 -3.60 -2.18", "O 0.83 -0.79 -2.50", "O 0.01 3.03 -3.14", "O -0.65 -4.32 -3.14", "O 2.71 2.11 -3.54", "O -3.55 -1.57 -3.54", "O 2.85 -1.68 -3.76", "O -2.75 2.00 -3.76", "Hf 3.87 0.24 -4.08", "O -1.13 -1.82 -4.22", "Hf -2.24 0.02 -4.30", "Hf 0.82 -1.23 -4.49", "O -0.31 0.59 -4.62", "Hf 0.96 2.17 -4.77"]}, "notes_on_the_results": {"doubts": ["The total energy rose by up to 0.70 eV (3% of the impact's energy)."]}, "run_times": ["r²SCAN relaxation in VASP (144 atoms): 2,528 s on 32 vCPUs (Intel Xeon).", "single points of a free atom or molecule in VASP, in several spin states (r²SCAN) (1 atoms): 28 s on 16 vCPUs (AMD EPYC).", "a leg of a r²SCAN trajectory in VASP, 17 runs (145 atoms): 673 to 8,022 s each on 32 vCPUs (AMD EPYC, Intel Xeon).", "r²SCAN relaxation in VASP, after an impact, 2 runs (144 atoms): 3,335 to 4,210 s each on 32 vCPUs (AMD EPYC).", "single points in VASP (r²SCAN, r²SCAN+rVV10, PBEsol, RPBE), 2 runs (144 to 145 atoms): 798 to 1,524 s each on 32 vCPUs (AMD EPYC, Intel Xeon).", "single points of a free atom or molecule in VASP, in several spin states (r²SCAN, r²SCAN+rVV10, PBEsol, RPBE) (1 atoms): 68 s on 16 vCPUs (AMD EPYC).", "r²SCAN single point in VASP, with Bader's charges by critic2 (144 atoms): 340 s on 32 vCPUs (Intel Xeon)."]}